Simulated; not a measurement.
{"material": "amorphous Si₄₇Ta₃₃Sc₂₀ oxide", "family": "silicate, aluminate and oxynitride glasses", "design": {"Al": 0, "Mg": 0, "Sr": 0, "La": 0, "Y": 0, "Sc": 20, "Ta": 33, "Ti": 0, "nitrogen": 0}, "nominal_atomic_percent": {"Si": 15.33, "Ta": 10.77, "Sc": 6.53, "O": 67.37}, "method": "One small cell of this glass, which a learned potential quenched from the melt. r²SCAN in the DFT code relaxed the atoms without spin, in a cell whose volume the potential had set, and HSE06 was run on the result. A gap lies between a cell's highest filled and lowest empty levels at Γ, so tail and defect states count. The formation energy is from the elements' crystals and O₂ and N₂ molecules, with no correction. The quench is many orders of magnitude faster than any real melt's, and the glass has no hydrogen or pores, so a deposited film may be denser or lighter. This composition may crystallise or unmix when it is really melted.", "check_against_measurements": "None of these values has been checked against measurements.", "atoms_in_the_cell": {"O": 56, "Sc": 5, "Si": 13, "Ta": 9}, "shows_crystalline_order": false, "formation_energy_ev_per_atom": -3.029, "r2scan_gap_ev": 4.11, "hse06_gap_ev": 5.225, "relaxation": {"converged": true, "steps": 9, "energy_change_ev": -0.265, "largest_force_left_ev_per_angstrom": 0.036}, "structure_from_the_learned_potential": {"cubic_cell_side_angstrom": 10.698, "positions_angstrom": {"O": [[9.75, 1.849, 0.783], [5.522, 4.363, 5.73], [8.207, 8.117, 6.335], [4.492, 7.74, 9.936], [10.337, 8.15, 4.627], [3.362, 0.249, 7.698], [4.665, 3.137, 0.027], [8.078, 5.243, 5.881], [8.078, 8.021, 2.252], [10.15, 8.088, 8.165], [1.124, 9.635, 6.72], [7.158, 1.52, 6.793], [1.12, 0.14, 1.518], [9.331, 2.648, 7.477], [5.63, 1.005, 8.967], [0.872, 1.162, 8.244], [4.063, 1.733, 4.68], [7.471, 8.246, 9.868], [2.912, 5.458, 8.547], [2.014, 7.307, 4.844], [1.664, 1.47, 3.775], [6.223, 6.389, 7.254], [1.653, 4.368, 10.688], [9.335, 10.582, 6.313], [3.493, 2.961, 8.127], [3.623, 0.456, 2.371], [2.71, 4.28, 3.541], [3.391, 6.003, 0.715], [0.477, 3.382, 2.597], [8.021, 1.897, 9.463], [5.84, 8.952, 1.197], [3.003, 9.866, 4.54], [8.282, 5.599, 3.256], [3.039, 0.741, 10.558], [1.306, 6.898, 10.095], [4.379, 7.896, 5.712], [10.566, 5.553, 4.795], [3.893, 7.782, 3.106], [7.397, 3.101, 1.018], [9.508, 0.9, 3.529], [0.815, 6.548, 2.599], [6.003, 6.364, 1.891], [1.558, 9.66, 9.264], [0.975, 3.802, 7.805], [5.297, 3.846, 2.96], [0.381, 2.094, 5.867], [5.876, 8.907, 7.769], [9.714, 9.016, 0.308], [2.732, 4.177, 5.971], [9.292, 3.404, 4.521], [7.026, 3.896, 7.896], [6.562, 7.253, 4.297], [6.267, 5.669, 9.986], [6.172, 10.028, 5.406], [7.664, 0.356, 0.822], [2.942, 9.0, 0.981]], "Sc": [[8.929, 1.583, 5.39], [5.936, 4.373, 0.993], [1.017, 3.513, 4.624], [5.43, 0.152, 7.154], [1.695, 4.896, 1.91]], "Si": [[8.168, 1.874, 0.372], [8.989, 4.963, 4.578], [2.561, 4.162, 7.587], [2.679, 10.572, 1.172], [0.606, 6.935, 4.132], [7.773, 2.442, 7.985], [3.32, 8.245, 4.565], [0.243, 2.399, 7.435], [6.705, 4.927, 6.684], [1.807, 10.54, 7.88], [7.21, 6.8, 2.909], [2.392, 5.657, 10.093], [3.075, 0.659, 3.893]], "Ta": [[9.976, 8.91, 6.361], [6.326, 8.272, 5.898], [7.729, 9.184, 0.787], [0.289, 8.421, 9.783], [0.066, 1.513, 2.364], [4.285, 3.644, 4.45], [6.053, 7.25, 9.069], [4.373, 7.737, 1.263], [4.131, 1.869, 9.531]]}}, "structure_relaxed_by_dft": {"cubic_cell_side_angstrom": 10.698, "positions_angstrom": {"O": [[9.762, 1.829, 0.768], [5.536, 4.29, 5.748], [8.19, 8.155, 6.389], [4.57, 7.687, 9.927], [10.294, 8.184, 4.573], [3.365, 0.193, 7.682], [4.664, 3.248, 0.02], [8.054, 5.261, 5.88], [8.098, 7.994, 2.25], [10.131, 8.119, 8.193], [1.08, 9.611, 6.743], [7.179, 1.497, 6.797], [1.143, 0.088, 1.533], [9.344, 2.597, 7.453], [5.59, 1.108, 8.994], [0.912, 1.158, 8.242], [4.053, 1.756, 4.664], [7.481, 8.246, 9.863], [2.888, 5.454, 8.546], [1.973, 7.344, 4.809], [1.673, 1.502, 3.725], [6.172, 6.34, 7.278], [1.705, 4.326, 0.009], [9.338, 10.563, 6.225], [3.479, 2.971, 8.093], [3.64, 0.448, 2.373], [2.707, 4.275, 3.522], [3.356, 6.054, 0.709], [0.448, 3.392, 2.59], [8.034, 1.887, 9.462], [5.862, 8.933, 1.195], [2.978, 9.897, 4.549], [8.261, 5.583, 3.262], [3.03, 0.821, 10.58], [1.244, 6.829, 10.101], [4.345, 7.911, 5.703], [10.553, 5.592, 4.779], [3.877, 7.828, 3.098], [7.408, 3.047, 1.048], [9.566, 0.926, 3.508], [0.78, 6.568, 2.56], [6.001, 6.361, 1.917], [1.539, 9.648, 9.272], [0.959, 3.79, 7.836], [5.286, 3.833, 2.977], [0.414, 2.083, 5.863], [5.87, 8.901, 7.786], [9.712, 9.014, 0.283], [2.685, 4.206, 5.962], [9.322, 3.432, 4.56], [7.062, 3.88, 7.896], [6.591, 7.302, 4.312], [6.378, 5.643, 10.038], [6.112, 10.024, 5.453], [7.691, 0.322, 0.837], [3.015, 9.028, 0.912]], "Sc": [[8.985, 1.595, 5.381], [5.993, 4.365, 1.014], [0.994, 3.519, 4.61], [5.419, 0.108, 7.232], [1.655, 4.904, 1.906]], "Si": [[8.181, 1.834, 0.373], [8.984, 4.985, 4.591], [2.531, 4.17, 7.575], [2.708, 10.592, 1.16], [0.569, 6.973, 4.086], [7.785, 2.42, 7.979], [3.29, 8.274, 4.566], [0.26, 2.384, 7.44], [6.7, 4.905, 6.692], [1.811, 10.514, 7.867], [7.208, 6.801, 2.938], [2.384, 5.639, 10.095], [3.07, 0.677, 3.877]], "Ta": [[9.946, 8.888, 6.326], [6.279, 8.286, 5.94], [7.767, 9.143, 0.789], [0.292, 8.393, 9.771], [0.104, 1.511, 2.324], [4.271, 3.651, 4.443], [6.103, 7.178, 9.094], [4.387, 7.738, 1.273], [4.104, 1.97, 9.56]]}}, "run_times": ["a learned potential's quench at 7 K/ps in LAMMPS, 4 melts to a run, 4 runs (399 to 402 atoms): 2,852 to 2,898 s each on 4 vCPUs (AMD EPYC).", "a learned potential's quench of 6 small cells in LAMMPS (80 atoms): 245 s on 4 vCPUs (AMD EPYC).", "r²SCAN relaxation, 6 runs (79 to 83 atoms): 32 to 65 s each on 16 vCPUs (AMD EPYC, Intel Xeon).", "r²SCAN single point, 6 runs (79 to 83 atoms): 5 to 6 s each on 16 vCPUs (AMD EPYC).", "HSE06 single point, 6 runs (79 to 83 atoms): 13 to 23 s each on 16 vCPUs (AMD EPYC, Intel Xeon)."]}